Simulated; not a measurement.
{"formula": "Y4Si7", "space_group": "Pmm2", "property": "Bader charges", "method": {"name": "r²SCAN, with Bader's analysis of the density", "program": "our DFT code", "known_error": "In our tests on over 100 crystals, our DFT code's and VASP's mean charges of an element differed by 0.01 e in the median, and by about 0.3 e at most, in perchlorates, where our DFT code's match a calculation with all the electrons."}, "notes": ["Sites are numbered by element in the order of the structure's list, and are given only where an element's atoms differ by 0.05 e or more.", "A Bader charge is not an oxidation state: in a salt it's usually smaller, and in an alloy it also counts how the atoms share the space.", "Our own script averages the atoms' charges, and gives any maximum of the density on a bond between two like atoms of a non-metal or metalloid to those atoms.", "Electrons between the atoms, as in an electride, count as an atom's unless the density has a maximum there."], "caution": "The crystal's structure or ground state is in some doubt; see the notes after the results.", "values": {"mean_charges_e": {"Y": 1.61, "Si": -0.92}, "charges_of_unlike_sites_e": {"Y1": 1.58, "Y2": 1.63, "Y3": 1.62, "Y4": 1.6, "Si1": -0.92, "Si2": -0.83, "Si3": -0.86, "Si4": -0.9, "Si5": -1.03, "Si6": -0.98, "Si7": -0.91}, "mean_basin_volumes_Å3": {"Y": 16.1, "Si": 22.4}}, "structure": {"cell": {"a": 3.987, "b": 4.088, "c": 13.568}, "sites": [["Y", "1a", 0, 0, 0], ["Y", "1b", 0, 0.5, 0.2508], ["Y", "1c", 0.5, 0, 0.7536], ["Y", "1d", 0.5, 0.5, 0.4988], ["Si", "1a", 0, 0, 0.4146], ["Si", "1a", 0, 0, 0.5854], ["Si", "1b", 0, 0.5, 0.6673], ["Si", "1b", 0, 0.5, 0.8397], ["Si", "1c", 0.5, 0, 0.1579], ["Si", "1c", 0.5, 0, 0.3263], ["Si", "1d", 0.5, 0.5, 0.9368]], "relaxed_in": "r²SCAN", "starting_structure": "a guess, made by putting other elements into another crystal's structure, and relaxing or resizing it with learned potentials"}, "ground_state": {"method": "r²SCAN", "program": "our DFT code", "energy_above_hull_meV_per_atom": 81, "magnetic_order": "none"}, "notes_on_the_results": {"notes": ["The remaining notes are on the crystal's structure and ground state.", "Another structure of this formula, one built by analogy with a form of Tb₄Si₇, in space group C2/m, lies 12 meV per atom below the crystal."]}, "run_times": {"this_property": ["Our DFT code, r²SCAN single point with Bader charges (11 atoms, 420 k-points): 22 s on 4 vCPUs (AMD EPYC)."]}}